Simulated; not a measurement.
{"formula": "Ca2AcRuO6", "space_group": "Pc", "property": "magnetic ground state among collinear orders", "method": {"name": "r²SCAN", "program": "dft", "known_error": "On insulators without a U in our tests, it told rightly whether a magnet has a net moment or is an antiferromagnet in 124 of 135, missed measured ordered moments by 0.4 μB on average, and gave an order to 9 of 22 that really have none."}, "notes": ["The moments are spins alone, and a site's is that within a sphere whose radius is about 0.4 of its atom's shortest bond. That holds only a third to three quarters of a 4d or 5d ion's spin.", "A label such as O1 counts that element's sites, in the structure's order.", "The values with spin–orbit coupling rest on a further run, with no atom moved and the spins started along c. All the others leave it out.", "The magnetic orders were compared without spin–orbit coupling, which is strong on Ru, and can change which is lowest."], "caution": "Some of these results are doubtful; see the notes after them.", "structure": {"cell": {"a": 5.692, "b": 5.867, "c": 9.891, "beta": 124.69}, "sites": [["Ca", "2a", 0, 0.192, 0], ["Ca", "2a", 0.2665, 0.2499, 0.7494], ["Ac", "2a", 0.525, 0.2943, 0.4972], ["Ru", "2a", 0.7643, 0.248, 0.2464], ["O", "2a", 0.0815, 0.2071, 0.4773], ["O", "2a", 0.428, 0.28, 0.0194], ["O", "2a", 0.5398, 0.055, 0.2931], ["O", "2a", 0.6487, 0.4718, 0.8057], ["O", "2a", 0.8997, 0.0196, 0.6914], ["O", "2a", 0.9948, 0.4308, 0.1967]], "relaxed_in": "r²SCAN", "starting_structure": "a guess, made by putting other elements into another crystal's structure, and relaxing or resizing it with learned potentials"}, "values": {"magnetic_order": "antiferromagnetic", "kind_of_order_is_decided_in_this_method": true, "net_moment_μB_per_formula_unit": 0.0, "site_moments_μB": {"Ru": [1.59, -1.59], "O1": [0.11, -0.11], "O2": [0.11, -0.11], "O3": [0.11, -0.11], "O4": [0.1, -0.1], "O5": [0.1, -0.1], "O6": [0.12, -0.12]}, "with_spin_orbit": {"sizes_of_spin_moments_μB": {"Ru": 1.59}}, "without_it_on_the_same_k_points": {"sizes_of_spin_moments_μB": {"Ru": 1.59}}, "list_of_orders": [{"order": "the ground state's order (spins opposed in all of the Ru–Ru pairs at 5.69 Å, none at 5.74 Å, all at 5.77 Å and none at 5.79 Å)", "energy_meV_per_magnetic_atom": -18.8}, {"order": "spins opposed in none of the Ru–Ru pairs at 5.69 Å, all at 5.74 Å, all at 5.77 Å and all at 5.79 Å", "energy_meV_per_magnetic_atom": -17.3}, {"order": "spins opposed in all of the Ru–Ru pairs at 5.69 Å, half at 5.74 Å, half at 5.77 Å and half at 5.79 Å", "energy_meV_per_magnetic_atom": -17.2}, {"order": "spins opposed in all of the Ru–Ru pairs at 5.69 Å, all at 5.74 Å, none at 5.77 Å and all at 5.79 Å", "energy_meV_per_magnetic_atom": -16.1}, {"order": "parallel spins", "energy_meV_per_magnetic_atom": 0}]}, "ground_state": {"method": "r²SCAN", "program": "dft", "energy_above_hull_meV_per_atom": 0}, "notes_on_the_results": {"notes": ["By their coarse meshes of k-points, the list's energies can be several meV off.", "Spins are opposed in all of the Ru–Ru pairs at 5.69 Å and in none at 5.74 Å. The spins form (110) layers 1.8 Å apart, two up and two down.", "This is the lowest state found from 13 collinear starts. The list's distances and energies, per Ru, are from rougher runs with fewer k-points, on the structure relaxed from parallel spins. With the full k-points, and relaxed only where that promised a gain, this state lies 18.6 meV per Ru below parallel spins. Relaxing this order promised next to no gain, so its structure is the one to which the parallel start relaxed. The list leaves out further states, from −15.5 up.", "Without a U, the gap in r²SCAN of a compound with moments on an open d shell can be several times too narrow."]}}